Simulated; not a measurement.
{"material": "Pnnm In₄Te₃(010) on F-43m BN(110)", "family": "junctions of semiconductors and insulators", "design": {"substrate": "BN F-43m", "film": "In4Te3", "fit": 1}, "method": "One abrupt interface between two stoichiometric slabs in vacuum, at 0 K, with the film strained to the substrate. Indices are on the axes of each space group's standard setting. Each crystal was relaxed beforehand in r²SCAN+rVV10 in VASP. The learned potential PET-MAD ranked its faces and endings, and with D3 chose the arrangement, and but for magnetic metals and some other magnets set the film's thinning and inner displacements and each slab's far face, which DFT holds as they are. r²SCAN+rVV10 in our DFT code (PAW, 480 eV, dipole correction) relaxed up to 6 Å on each side of the interface, and the same atoms of each slab alone, for up to three pairs of endings. The values are those of the pair with the highest work of separation less the cost of its two cuts, which is the potential's less what the bare slabs gain in DFT. Band edges are those of the unstrained bulk crystals in HSE06, plus any spin–orbit shift from r²SCAN in VASP, lined up by the atoms' potentials in each slab's middle, and followed to the interface along any field there.", "check_against_measurements": {"summary": "The valence offsets were compared with published measurements on 103 pairs, whatever face was measured, and the conduction offsets on 40, many of them derived from measured gaps. They were 0.91 and 0.93 eV off (root mean square). Half of the valence offsets were within 0.38 eV, but 19 missed by over 1 eV, and the worst by 3.9 eV. Sorted afterwards, those with a face that is said to be made neutral by a partly filled plane, or with a warning of a field, did no better than predicting no change, and those with a gap of over 6 eV were about 1.2 eV off. The work and the dipole are unchecked. About a fifth of the library was added after this comparison: most of its magnets, ordered alloys and semimetals, every crystal of over 24 atoms, and those with Pr, Nd or a noble gas.", "properties": {"valence offset": {"bar": "missed, with a mean error in a change of 0.92 eV, against a bar of 0.35 and 1.76 for predicting no change", "least_change_taken_as_resolved": "0.95 eV"}, "conduction offset": {"bar": "missed, with a mean error in a change of 0.70 eV, against a bar of 0.35 and 1.42 for predicting no change", "least_change_taken_as_resolved": "0.95 eV"}}}, "known_limit": "Our DFT code often warns that a k-mesh, which is shifted off Γ, lacks the crystal's symmetry. For 107 bulk crystals with that warning, the HSE06 gaps were within 0.1 eV of VASP's. Its effect on the slabs is untested.", "warnings": ["Only those faces of In₄Te₃ that have small cells were tried, so it may have one of lower energy.", "Nothing tests how far the two crystals would react in time, or whether this interface could be grown. Other faces, endings or oxygen contents can give very different values."], "substrate": {"formula": "BN", "space_group": "F-43m", "lattice_lengths_A": [3.611, 3.611, 3.611], "face": "(110)", "cells_in_the_ending": 1, "outer_planes_before_relaxing": "BN, BN at 1.3 Å, BN at 2.6 Å", "on_the_relaxed_bare_face": "each element's outermost atom lies at a depth of 0.0 Å for N and 0.2 Å for B", "hse06_gap_eV": 5.79, "r2scan_rvv10_gap_without_spin_orbit_coupling_eV": 4.96, "spin_orbit_coupling_included": false, "bare_ionisation_energy_eV": 7.97, "bare_electron_affinity_eV": 2.18}, "film": {"formula": "In4Te3", "space_group": "Pnnm", "lattice_lengths_A": [12.834, 15.778, 4.45], "face": "(010)", "cells_in_the_ending": 1, "outer_planes_before_relaxing": "InTe, In at 1.8 Å, Te at 2.7 Å", "on_the_relaxed_bare_face": "each element's outermost atom lies at a depth of 0.0 Å for Te and 0.3 Å for In", "note": "The lattice lengths are the unstrained crystal's, and the bare levels the strained film's.", "hse06_gap_eV": 0.47, "r2scan_rvv10_gap_without_spin_orbit_coupling_eV": 0.36, "spin_orbit_coupling_included": true, "bare_ionisation_energy_eV": 4.52, "bare_electron_affinity_eV": 4.06}, "fit": "1 cell of In₄Te₃(010) on 6 of BN(110), with [001] along [1-1-2], in 55.3 Å² and 174 atoms; the film is strained by −0.6% and −2.5% in the plane and +1.8% along its normal", "values": {"valence_offset_eV": 3.53, "conduction_offset_eV": -1.8, "work_of_separation_J_per_m2": 0.2, "shortest_distance_across_A": 2.96, "interface_dipole_eV": 0.08, "alignment": "straddling (type I), with the lower conduction edge in In₄Te₃ and the higher valence edge in In₄Te₃"}, "standard_errors": {}, "definitions": {"valence_offset_eV": "The film's valence edge less the substrate's.", "conduction_offset_eV": "The film's conduction edge less the substrate's.", "work_of_separation_J_per_m2": "The energy to part the interface into two relaxed slabs, with the film still strained.", "shortest_distance_across_A": "The shortest distance between an atom of the substrate and one of the film.", "interface_dipole_eV": "How far joining raises the film's levels against the substrate's, from where a common vacuum level puts them."}, "search": ["the learned potential PET-MAD, with D3's dispersion, relaxed 32 placings, and has a work of separation of 0.30 J/m² for this one", "BN ends, before relaxing and in one cell of its face, in BN, BN at 1.3 Å, BN at 2.6 Å", "In₄Te₃ ends, before relaxing and in one cell of its face, in InTe, In at 1.8 Å, Te at 2.7 Å"], "other_endings": [], "bonding": "shortest distance across 2.96 Å (In–N, the film's atom first); contacts within 1.17 times their covalent radii and 0.7 Å of both atoms' shortest: none", "structure": {"cell_A": [[2.553, 3.611, 0.0], [-10.212, 7.221, 0.0], [0.0, 0.0, 56.0]], "symbols": "B N B N B N B N B N B N B N B N B N B N B N B N B N B N B N B N B N B N B N B N B N B N B N B N B N B N B N B N B N B N B N B N B N B N B N B N B N B N B N B N B N B N B N B N B N B N B N B N B N B N B N B N B N B N B N B N B N B N B N B N B N B N B N B N B N B N Te In In Te In In Te Te In In Te Te In In In In Te Te In In Te Te In In Te Te In In In In Te Te In In Te Te In In Te In In Te", "substrate_atoms": 132, "positions_from_the_learned_potential_A": [[-7.66, 10.64, 7.23], [-8.94, 6.38, 7.01], [-6.38, 9.02, 8.24], [-7.66, 8.14, 8.26], [-7.66, 7.22, 9.58], [-6.38, 9.93, 9.56], [-6.38, 9.03, 10.83], [-7.66, 8.12, 10.83], [-7.66, 10.83, 12.11], [-6.38, 9.93, 12.11], [-6.38, 9.03, 13.38], [-7.66, 8.12, 13.38], [-7.66, 7.22, 14.66], [-8.94, 6.32, 14.66], [-6.38, 9.03, 15.94], [-7.66, 8.12, 15.94], [-7.66, 7.22, 17.18], [-8.93, 6.32, 17.21], [-6.38, 9.02, 18.49], [-7.66, 8.15, 18.5], [-7.65, 7.06, 19.51], [-8.93, 6.39, 19.76], [-5.11, 7.03, 7.23], [-3.83, 6.38, 7.01], [-3.83, 5.41, 8.24], [-5.11, 4.53, 8.26], [-2.55, 7.22, 9.58], [-3.83, 6.32, 9.56], [-3.83, 5.42, 10.83], [-5.11, 4.51, 10.83], [-5.11, 7.22, 12.11], [-3.83, 6.32, 12.11], [-3.83, 5.42, 13.38], [-5.11, 4.51, 13.38], [-5.11, 3.61, 14.66], [-3.83, 6.32, 14.66], [-3.83, 5.42, 15.94], [-5.11, 4.51, 15.94], [-2.55, 7.22, 17.19], [-3.83, 6.32, 17.21], [-3.83, 5.42, 18.52], [-5.11, 4.54, 18.52], [-2.55, 7.04, 19.54], [-3.83, 6.38, 19.76], [-7.66, 7.03, 7.23], [-6.38, 6.38, 7.01], [-6.38, 5.41, 8.24], [-5.11, 8.14, 8.26], [-5.11, 7.22, 9.58], [-6.38, 6.32, 9.56], [-6.38, 5.42, 10.83], [-5.11, 8.12, 10.83], [-7.66, 7.22, 12.11], [-6.38, 6.32, 12.11], [-6.38, 5.42, 13.38], [-5.11, 8.12, 13.38], [-5.11, 7.22, 14.66], [-6.38, 6.32, 14.66], [-6.38, 5.42, 15.94], [-5.11, 8.12, 15.94], [-5.1, 7.21, 17.18], [-6.38, 6.32, 17.21], [-6.38, 5.41, 18.51], [-5.1, 8.15, 18.51], [-5.1, 7.04, 19.54], [-6.39, 6.39, 19.77], [-2.55, 7.03, 7.23], [-3.83, 2.76, 7.01], [-1.28, 5.41, 8.24], [-2.55, 4.53, 8.26], [-2.55, 3.61, 9.58], [-1.28, 6.32, 9.56], [-1.28, 5.42, 10.83], [-2.55, 4.51, 10.83], [-2.55, 7.22, 12.11], [-1.28, 6.32, 12.11], [-1.28, 5.42, 13.38], [-2.55, 4.51, 13.38], [-2.55, 3.61, 14.66], [-3.83, 2.71, 14.66], [-1.28, 5.42, 15.94], [-2.55, 4.51, 15.94], [-2.55, 3.61, 17.19], [-3.83, 2.71, 17.21], [-1.28, 5.42, 18.53], [-2.55, 4.54, 18.52], [-2.55, 3.43, 19.54], [-3.83, 2.77, 19.76], [-0.0, 3.42, 7.23], [1.28, 2.76, 7.01], [-8.94, 9.02, 8.24], [-0.0, 0.92, 8.26], [-7.66, 10.83, 9.58], [1.28, 2.71, 9.56], [1.28, 1.81, 10.83], [0.0, 0.9, 10.83], [0.0, 3.61, 12.11], [1.28, 2.71, 12.11], [1.28, 1.81, 13.38], [0.0, 0.9, 13.38], [2.55, 3.61, 14.66], [1.28, 2.71, 14.66], [1.28, 1.81, 15.94], [0.0, 0.9, 15.94], [2.55, 3.61, 17.19], [1.28, 2.71, 17.21], [1.28, 1.81, 18.51], [0.0, 0.92, 18.52], [-7.67, 10.66, 19.55], [1.28, 2.76, 19.75], [-2.55, 3.42, 7.23], [-1.28, 2.76, 7.01], [-1.28, 1.8, 8.24], [-0.0, 4.53, 8.26], [0.0, 3.61, 9.58], [-1.28, 2.71, 9.56], [-1.28, 1.81, 10.83], [0.0, 4.51, 10.83], [-2.55, 3.61, 12.11], [-1.28, 2.71, 12.11], [-1.28, 1.81, 13.38], [0.0, 4.51, 13.38], [0.0, 3.61, 14.66], [-1.28, 2.71, 14.66], [-1.28, 1.81, 15.94], [0.0, 4.51, 15.94], [-0.0, 3.61, 17.19], [-1.28, 2.71, 17.21], [-1.28, 1.81, 18.53], [0.0, 4.54, 18.52], [-0.0, 3.42, 19.53], [-1.28, 2.77, 19.76], [-3.96, 5.72, 48.99], [-1.43, 3.92, 48.61], [-5.26, 3.93, 47.21], [-2.98, 2.33, 46.24], [-6.36, 4.7, 44.78], [-1.77, 4.18, 44.27], [-0.12, 0.3, 44.37], [-3.98, 5.72, 43.4], [-8.24, 6.06, 43.21], [0.2, 2.78, 42.87], [-6.75, 7.71, 41.34], [-3.0, 2.32, 41.02], [-5.56, 4.1, 40.96], [1.24, 2.08, 40.39], [-1.68, 4.08, 39.21], [-7.66, 5.67, 38.65], [0.0, 0.23, 38.59], [-3.9, 5.68, 38.26], [-0.47, 3.27, 36.84], [-5.02, 3.78, 36.39], [-6.7, 7.65, 36.18], [-2.87, 2.24, 35.38], [1.36, 1.97, 35.18], [-6.86, 5.05, 34.72], [-0.07, 0.27, 33.3], [-3.83, 5.65, 32.97], [-1.27, 3.88, 32.92], [-8.06, 5.89, 32.35], [-5.15, 3.88, 31.17], [0.83, 2.29, 30.6], [-6.83, 7.74, 30.55], [-2.92, 2.29, 30.23], [-6.25, 4.62, 28.71], [-1.86, 4.24, 28.36], [-0.08, 0.27, 28.21], [-3.96, 5.71, 27.26], [-8.15, 5.95, 27.14], [0.07, 2.88, 26.84], [-6.79, 7.69, 25.27], [1.22, 2.13, 24.42], [-5.75, 9.13, 22.14], [-0.25, 0.48, 22.7]], "relaxed_positions_A": [[-7.66, 10.64, 7.23], [-8.94, 6.38, 7.01], [-6.38, 9.02, 8.24], [-7.66, 8.14, 8.26], [-7.66, 7.22, 9.58], [-6.38, 9.93, 9.56], [-6.38, 9.03, 10.83], [-7.66, 8.12, 10.83], [-7.66, 10.83, 12.11], [-6.38, 9.93, 12.11], [-6.38, 9.03, 13.38], [-7.66, 8.12, 13.38], [-7.66, 7.22, 14.66], [-8.94, 6.32, 14.66], [-6.38, 9.03, 15.94], [-7.66, 8.12, 15.94], [-7.66, 7.21, 17.19], [-8.93, 6.31, 17.21], [-6.38, 9.02, 18.53], [-7.66, 8.14, 18.51], [-7.66, 7.04, 19.53], [-8.93, 6.36, 19.76], [-5.11, 7.03, 7.23], [-3.83, 6.38, 7.01], [-3.83, 5.41, 8.24], [-5.11, 4.53, 8.26], [-2.55, 7.22, 9.58], [-3.83, 6.32, 9.56], [-3.83, 5.42, 10.83], [-5.11, 4.51, 10.83], [-5.11, 7.22, 12.11], [-3.83, 6.32, 12.11], [-3.83, 5.42, 13.38], [-5.11, 4.51, 13.38], [-5.11, 3.61, 14.66], [-3.83, 6.32, 14.66], [-3.83, 5.42, 15.94], [-5.11, 4.51, 15.94], [-2.55, 7.21, 17.2], [-3.83, 6.31, 17.21], [-3.83, 5.4, 18.54], [-5.11, 4.53, 18.52], [-2.55, 7.04, 19.55], [-3.83, 6.38, 19.76], [-7.66, 7.03, 7.23], [-6.38, 6.38, 7.01], [-6.38, 5.41, 8.24], [-5.11, 8.14, 8.26], [-5.11, 7.22, 9.58], [-6.38, 6.32, 9.56], [-6.38, 5.42, 10.83], [-5.11, 8.12, 10.83], [-7.66, 7.22, 12.11], [-6.38, 6.32, 12.11], [-6.38, 5.42, 13.38], [-5.11, 8.12, 13.38], [-5.11, 7.22, 14.66], [-6.38, 6.32, 14.66], [-6.38, 5.42, 15.94], [-5.11, 8.12, 15.94], [-5.1, 7.21, 17.19], [-6.38, 6.31, 17.21], [-6.38, 5.4, 18.54], [-5.11, 8.14, 18.51], [-5.1, 7.04, 19.55], [-6.38, 6.38, 19.76], [-2.55, 7.03, 7.23], [-3.83, 2.76, 7.01], [-1.28, 5.41, 8.24], [-2.55, 4.53, 8.26], [-2.55, 3.61, 9.58], [-1.28, 6.32, 9.56], [-1.28, 5.42, 10.83], [-2.55, 4.51, 10.83], [-2.55, 7.22, 12.11], [-1.28, 6.32, 12.11], [-1.28, 5.42, 13.38], [-2.55, 4.51, 13.38], [-2.55, 3.61, 14.66], [-3.83, 2.71, 14.66], [-1.28, 5.42, 15.94], [-2.55, 4.51, 15.94], [-2.55, 3.61, 17.2], [-3.83, 2.7, 17.21], [-1.28, 5.41, 18.55], [-2.55, 4.53, 18.53], [-2.55, 3.42, 19.56], [-3.83, 2.76, 19.77], [-0.0, 3.42, 7.23], [1.28, 2.76, 7.01], [-8.94, 9.02, 8.24], [-0.0, 0.92, 8.26], [-7.66, 10.83, 9.58], [1.28, 2.71, 9.56], [1.28, 1.81, 10.83], [0.0, 0.9, 10.83], [0.0, 3.61, 12.11], [1.28, 2.71, 12.11], [1.28, 1.81, 13.38], [0.0, 0.9, 13.38], [2.55, 3.61, 14.66], [1.28, 2.71, 14.66], [1.28, 1.81, 15.94], [0.0, 0.9, 15.94], [2.55, 3.6, 17.2], [1.28, 2.7, 17.2], [1.27, 1.79, 18.54], [-0.0, 0.9, 18.52], [-7.67, 10.66, 19.61], [1.27, 2.74, 19.75], [-2.55, 3.42, 7.23], [-1.28, 2.76, 7.01], [-1.28, 1.8, 8.24], [-0.0, 4.53, 8.26], [0.0, 3.61, 9.58], [-1.28, 2.71, 9.56], [-1.28, 1.81, 10.83], [0.0, 4.51, 10.83], [-2.55, 3.61, 12.11], [-1.28, 2.71, 12.11], [-1.28, 1.81, 13.38], [0.0, 4.51, 13.38], [0.0, 3.61, 14.66], [-1.28, 2.71, 14.66], [-1.28, 1.81, 15.94], [0.0, 4.51, 15.94], [0.0, 3.6, 17.2], [-1.28, 2.7, 17.21], [-1.28, 1.79, 18.55], [-0.0, 4.53, 18.52], [-0.0, 3.42, 19.55], [-1.28, 2.76, 19.76], [-4.01, 5.8, 48.9], [-1.47, 4.0, 48.53], [-5.3, 4.0, 47.13], [-3.03, 2.4, 46.15], [-6.41, 4.78, 44.7], [-1.82, 4.25, 44.19], [-0.17, 0.38, 44.28], [-4.02, 5.8, 43.32], [-8.29, 6.13, 43.13], [0.16, 2.85, 42.79], [-6.79, 7.78, 41.26], [-3.05, 2.39, 40.94], [-5.6, 4.17, 40.88], [1.2, 2.15, 40.31], [-1.73, 4.16, 39.13], [-7.7, 5.74, 38.57], [-0.04, 0.31, 38.51], [-3.95, 5.75, 38.18], [-0.52, 3.34, 36.76], [-5.06, 3.85, 36.3], [-6.75, 7.72, 36.09], [-2.92, 2.31, 35.3], [1.32, 2.04, 35.1], [-6.91, 5.12, 34.64], [-0.12, 0.34, 33.22], [-3.88, 5.72, 32.89], [-1.32, 3.95, 32.83], [-8.11, 5.96, 32.27], [-5.19, 3.95, 31.09], [0.78, 2.36, 30.52], [-6.88, 7.81, 30.46], [-2.97, 2.36, 30.15], [-6.2, 4.62, 28.57], [-1.89, 4.3, 28.3], [-0.08, 0.33, 28.06], [-3.94, 5.72, 27.09], [-8.16, 5.96, 27.08], [0.03, 2.97, 26.75], [-6.85, 7.75, 25.12], [1.17, 2.28, 24.33], [-5.59, 9.38, 22.55], [-0.26, 0.61, 22.56]], "largest_force_eV_per_A": 0.166}, "run_times": ["structure search with the learned potential PET-MAD and D3 (174 atoms): 923 s on 16 vCPUs (AMD EPYC).", "r²SCAN+rVV10 potentials and edges of a bulk crystal in our DFT code, 2 runs (2 to 28 atoms): 5 to 22 s each on 16 vCPUs (AMD EPYC, Intel Xeon).", "HSE06 band edges of a bulk crystal in our DFT code (2 atoms): 6 s on 16 vCPUs (AMD EPYC).", "HSE06 band edges of a bulk crystal in our DFT code (28 atoms): 15 s on 60 vCPUs (AMD EPYC).", "r²SCAN+rVV10 relaxation of a slab in our DFT code, 3 runs (42 to 174 atoms): 98 to 599 s each on 16 vCPUs (AMD EPYC, Intel Xeon).", "r²SCAN+rVV10 single point of a slab in our DFT code, 3 runs (42 to 174 atoms): 29 to 204 s each on 16 vCPUs (AMD EPYC, Intel Xeon)."]}